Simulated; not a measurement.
{"property": "energy of slip along a plane", "host": "ZrN", "host_structure": "rock-salt", "slip": "slip by 1/2[1 -1 0] on (1 1 0)", "condition": "−2% of biaxial strain", "series": ["The slip by 1/2[1 -1 0] on (1 1 0) in rock-salt ZrN, by biaxial strain"], "definition": "It's the generalised stacking-fault energy: the excess over the perfect crystal, for each unit of area, as the crystal above a plane slips on that below. Its highest value is the unstable fault energy, and isn't a dislocation's Peierls barrier. On the straight path the atoms and the cell relax only along the normal. Its second half mirrors its first. No atom relaxes along the vector, and the plane keeps its smallest cell, so a lower route may exist. The strain lies in the fault's plane, and the crystal is free along the normal.", "method": "r²SCAN in our DFT code, with plane waves and PAW, in a leaning periodic cell of 26 atoms with no vacuum, and one slip plane in its 21 Å. The learned potential PET-MAD mapped 121 shifts, up to 1.1 Å to either side of the straight path, in the unstrained neutral crystal. It found no route over 4% lower, and r²SCAN's top fell by under 2% when it was shaken and freed sideways. The plane waves faded out smoothly about a cutoff of 510 eV, with Gaussian smearing of 0.2 eV, and energies are taken to zero width. It was relaxed on 10×7×2 (generalised) k-points, and its energy is on 18×13×2 (generalised). Our DFT code's search for lower electronic states ran on each final structure, and included magnetic ones. PBEsol, RPBE and LDA repeated the highest points as single points on r²SCAN's structures, at 480, 480 and 480 eV. The structures were scaled by 0.993 for PBEsol, 1.007 for RPBE and 0.987 for LDA, which brings the pure host to that functional's own volume. As one of a random few per cent, r²SCAN's single points were repeated in VASP 6.6.1, at 520 eV and from our DFT code's moments, on the coarser mesh and with our DFT code's change to the finer one added. There is no spin–orbit coupling, and no vibration or temperature. Neighbours are listed out to 2.80 Å, or to 1.22 times the nearest one's distance if that is more.", "known_errors": "The energy of slip hasn't been checked against measurements. Cells half as long again moved six curves' tops by 0.3% on average. A search on a wider grid, with about four times the points, found no lower unbroken path for any of 20 curves drawn at random. The effect of strain or of carriers hasn't been checked against measurements.", "geometry_r2SCAN": {"vector_in_the_printed_cells_ang": [3.178, 0.0, 0.0], "its_length_ang": 3.178, "gap_between_the_atomic_planes_ang": 1.646}, "straight_path": {"highest_energy_mJ_per_m2": {"r2SCAN": 1505, "PBEsol": 1624, "RPBE": 1310, "LDA": 1718, "r2SCAN in VASP": 1505}, "agreement": "The methods agree on the sign. They span 408, or 27% of their mean size.", "its_share_of_the_vector": 0.39, "steepest_slope_r2SCAN_GPa": 24.15, "curve_r2SCAN": {"share_of_the_vector": [0.083, 0.167, 0.25, 0.333, 0.39, 0.417, 0.5], "energy_mJ_per_m2": [361, 973, 1354, 1488, 1505, 1504, 1499], "restoring_stress_GPa": [22.84, 19.89, 9.13, 2.18, 0.19, -0.17, 0.0], "expansion_along_the_normal_ang": [0.06, 0.18, 0.29, 0.36, 0.39, 0.4, 0.41], "shortest_distance_across_the_plane_ang": ["Zr–N 2.18", "Zr–N 2.17", "Zr–N 2.17", "N–Zr 2.17", "Zr–N 2.16", "Zr–N 2.16", "N–Zr 2.16"]}, "at_the_highest_point_r2SCAN": {"on_the_coarser_mesh_mJ_per_m2": 1507, "nearest_inequivalent_atoms": [{"element": "N", "height_ang": -2.66, "neighbours_ang": "2 Zr at 2.247, 2 Zr at 2.261, 2 Zr at 2.276", "bader_charge_e": -1.97}, {"element": "Zr", "height_ang": -2.64, "neighbours_ang": "2 N at 2.233, 2 N at 2.247, 2 N at 2.291", "bader_charge_e": 2.04}, {"element": "N", "height_ang": -1.07, "neighbours_ang": "1 Zr at 2.165, 2 Zr at 2.233, 2 Zr at 2.247", "bader_charge_e": -1.9}, {"element": "Zr", "height_ang": -1.05, "neighbours_ang": "1 N at 2.165, 2 N at 2.247, 2 N at 2.261", "bader_charge_e": 1.83}, {"element": "Zr", "height_ang": 1.07, "neighbours_ang": "1 N at 2.165, 2 N at 2.247, 2 N at 2.261", "bader_charge_e": 1.83}, {"element": "Zr", "height_ang": 2.66, "neighbours_ang": "2 N at 2.233, 2 N at 2.247, 2 N at 2.291", "bader_charge_e": 2.04}], "cell_ang": [[3.178, 0.0, 0.0], [0.0, 4.494, 0.0], [-0.35, -2.247, 21.783]], "atoms_ang": ["Zr 0.000 0.000 0.830", "N 0.000 2.247 0.831", "Zr 1.589 2.247 2.466", "N 1.589 0.000 2.468", "Zr 0.000 0.000 4.113", "N 0.000 2.247 4.121", "Zr 1.589 2.247 5.777", "N 1.589 0.000 5.775", "Zr 0.000 0.000 7.425", "N 0.000 2.247 7.407", "Zr 1.589 2.247 9.015", "N 1.589 0.000 8.994", "Zr 1.239 0.000 11.131", "N 1.239 2.247 11.152", "Zr 2.828 2.247 12.721", "N 2.828 0.000 12.739", "Zr 1.239 0.000 14.369", "N 1.239 2.247 14.371", "Zr 2.828 2.247 16.033", "N 2.828 0.000 16.025", "Zr 1.239 0.000 17.680", "N 1.239 2.247 17.679", "Zr 2.828 2.247 19.316", "N 2.828 0.000 19.315", "Zr 1.239 0.000 20.965", "N 1.239 2.247 20.965"]}}, "perfect_crystal_r2SCAN": {"space_group": "Fm-3m (225)", "unstrained_cell_to_which_the_indices_refer": {"a_ang": 4.586, "b_ang": 4.586, "c_ang": 4.586, "alpha": 90.0, "beta": 90.0, "gamma": 90.0}, "bulk_modulus_at_fixed_shape_and_sites_GPa": 262, "stress_xx_yy_zz_GPa_tension_positive": [-8.9, -13.0, 0.0], "atoms": [{"element": "Zr", "neighbours_ang": "2 N at 2.247, 4 N at 2.288", "bader_charge_e": 1.97}, {"element": "N", "neighbours_ang": "2 Zr at 2.247, 4 Zr at 2.288", "bader_charge_e": -1.97}]}, "run_times": ["r²SCAN relaxation of the perfect crystal, in our DFT code (2 atoms): 22 s on 8 vCPUs (AMD EPYC).", "a search of paths of slip on the learned potential PET-MAD (16 atoms): 37 s on 16 vCPUs (AMD EPYC).", "r²SCAN single points of the perfect crystal, in our DFT code (26 atoms): 403 s on 8 vCPUs (AMD EPYC).", "r²SCAN relaxations and single points along a slip, in our DFT code, 8 runs (26 atoms): 213 to 621 s each on 16 vCPUs (AMD EPYC, AMD EPYC 9755, Intel Xeon).", "PBEsol search for the perfect crystal's volume, in our DFT code (2 atoms): 23 s on 8 vCPUs (Intel Xeon).", "PBEsol single points on r²SCAN's structures, in our DFT code (26 atoms): 232 s on 16 vCPUs (Intel Xeon 6975P-C).", "RPBE search for the perfect crystal's volume, in our DFT code (2 atoms): 23 s on 8 vCPUs (Intel Xeon).", "RPBE single points on r²SCAN's structures, in our DFT code (26 atoms): 225 s on 16 vCPUs (AMD EPYC 9755).", "LDA search for the perfect crystal's volume, in our DFT code (2 atoms): 22 s on 8 vCPUs (Intel Xeon).", "LDA single points on r²SCAN's structures, in our DFT code (26 atoms): 328 s on 16 vCPUs (Intel Xeon Platinum 8488C)."]}